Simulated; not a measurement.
{"series": "added HX (5.6 per nm², or 8/7 for each (1×1) cell of the unreconstructed face), on α-quartz SiO₂(0001) with 9.7 geminal silanols per nm²", "what_changes": "the halogen X", "about": "These values are gathered from the members' own records, and the series may have further members that aren't given here. A pair of members is compared in the methods that have both. The methods disagree on it if two put it in opposite orders, each by more than any stated margin, and it's otherwise too close to tell if one is within that margin. Signs are counted likewise. A percentage is null where the mean size is within the margin. Agreement between methods doesn't show that they're right.", "quantities": [{"quantity": "the mean energy of HX(g) → HX(surface, split or whole), in eV", "methods_and_checks": ["r²SCAN+rVV10, on the lowest structures that a search on learned potentials and DFT's relaxations found. A mean or a change counts from the starting surface. RPBE, rev-vdW-DF2 and HSE06 are single points on the r²SCAN+rVV10 structures and lattice, and of those only rev-vdW-DF2 has dispersion. The cell keeps the untreated lattice, so a modified layer can be strained. Energies have no zero-point, thermal or spin–orbit terms, and none is a barrier. These values haven't been checked against measurements."], "members": [{"member": "F", "note": "The added atoms lie on the surface, and break none of its back bonds. Still whole: 0 of the 8 HF. Formed, and still on the surface: 6 H₂O and 1 H₃O⁺.", "r²SCAN+rVV10": -0.75, "RPBE": -0.45, "rev-vdW-DF2": -0.64, "HSE06": -0.59}, {"member": "Cl", "note": "The added atoms lie on the surface, and break none of its back bonds. Still whole: 3 of the 8 HCl. Formed, and still on the surface: 1 H₂O (1 bonded to an atom of the surface) and 2 H₃O⁺.", "r²SCAN+rVV10": -0.34, "RPBE": 0.01, "rev-vdW-DF2": -0.3, "HSE06": -0.15}], "agreement": {"margin": 0.03, "all methods": {"on_each_member's_sign": {"agree": 1, "disagree": 0, "too_close_to_tell": 1}, "on_each_pair's_order": {"agree": 1, "disagree": 0}}, "RPBE against r²SCAN+rVV10": {"on_each_member's_sign": {"agree": 1, "disagree": 0, "too_close_to_tell": 1}, "on_each_pair's_order": {"agree": 1, "disagree": 0}, "mean_difference": 0.325, "mean_absolute_difference_as_percent_of_the_mean_size": 59.6, "mean_absolute_difference_in_changes_between_members_as_percent_of_their_mean_size": 12.2}, "rev-vdW-DF2 against r²SCAN+rVV10": {"on_each_member's_sign": {"agree": 2, "disagree": 0}, "on_each_pair's_order": {"agree": 1, "disagree": 0}, "mean_difference": 0.075, "mean_absolute_difference_as_percent_of_the_mean_size": 13.8, "mean_absolute_difference_in_changes_between_members_as_percent_of_their_mean_size": 17.1}, "HSE06 against r²SCAN+rVV10": {"on_each_member's_sign": {"agree": 2, "disagree": 0}, "on_each_pair's_order": {"agree": 1, "disagree": 0}, "mean_difference": 0.175, "mean_absolute_difference_as_percent_of_the_mean_size": 32.1, "mean_absolute_difference_in_changes_between_members_as_percent_of_their_mean_size": 7.3}}}, {"quantity": "the rise of the vacuum level over the slab's inside, in eV", "methods_and_checks": ["r²SCAN+rVV10, on the lowest structures that a search on learned potentials and DFT's relaxations found. A mean or a change counts from the starting surface. RPBE, rev-vdW-DF2 and HSE06 are single points on the r²SCAN+rVV10 structures and lattice, and of those only rev-vdW-DF2 has dispersion. The cell keeps the untreated lattice, so a modified layer can be strained. Energies have no zero-point, thermal or spin–orbit terms, and none is a barrier. These values haven't been checked against measurements."], "members": [{"member": "F", "r²SCAN+rVV10": -0.07, "RPBE": -0.09, "rev-vdW-DF2": -0.06, "HSE06": -0.06}, {"member": "Cl", "r²SCAN+rVV10": 0.47, "RPBE": 0.5, "rev-vdW-DF2": 0.44, "HSE06": 0.48}], "agreement": {"margin": 0.03, "all methods": {"on_each_member's_sign": {"agree": 2, "disagree": 0}, "on_each_pair's_order": {"agree": 1, "disagree": 0}}, "RPBE against r²SCAN+rVV10": {"on_each_member's_sign": {"agree": 2, "disagree": 0}, "on_each_pair's_order": {"agree": 1, "disagree": 0}, "mean_difference": 0.005, "mean_absolute_difference_as_percent_of_the_mean_size": 9.3, "mean_absolute_difference_in_changes_between_members_as_percent_of_their_mean_size": 9.3}, "rev-vdW-DF2 against r²SCAN+rVV10": {"on_each_member's_sign": {"agree": 2, "disagree": 0}, "on_each_pair's_order": {"agree": 1, "disagree": 0}, "mean_difference": -0.01, "mean_absolute_difference_as_percent_of_the_mean_size": 7.4, "mean_absolute_difference_in_changes_between_members_as_percent_of_their_mean_size": 7.4}, "HSE06 against r²SCAN+rVV10": {"on_each_member's_sign": {"agree": 2, "disagree": 0}, "on_each_pair's_order": {"agree": 1, "disagree": 0}, "mean_difference": 0.01, "mean_absolute_difference_as_percent_of_the_mean_size": 3.7, "mean_absolute_difference_in_changes_between_members_as_percent_of_their_mean_size": 0.0}}}, {"quantity": "the energy to take off SiX₄(g), in eV", "methods_and_checks": ["r²SCAN+rVV10. Each value is one local removal from the lowest structure that a search found, with ligands from within 5 Å. What stays behind was only relaxed, so a value is an upper bound, and can jump by several eV between members with the atom that was within reach and how well its hole heals. All the methods share those structures, so their agreement doesn't make such a jump a trend in etching. None has been checked against a measurement. RPBE, rev-vdW-DF2 and HSE06 are single points on the r²SCAN+rVV10 structures and lattice, and of those only rev-vdW-DF2 has dispersion. The cell keeps the untreated lattice, so a modified layer can be strained. Energies have no zero-point, thermal or spin–orbit terms, and none is a barrier."], "members": [{"member": "F", "note": "Bonds cut: 3 Si–O and 3 Si–F. It had 1 of its 4 ligands, and took 3 from other atoms.", "r²SCAN+rVV10": 3.51, "RPBE": 1.72, "rev-vdW-DF2": 3.05, "HSE06": 2.73}, {"member": "Cl", "note": "Bonds cut: 4 Si–O, 2 Si–Cl and 1 Cl–H. It had none of its 4 ligands, and took 4 from other atoms.", "r²SCAN+rVV10": 3.53, "RPBE": 1.87, "rev-vdW-DF2": 3.23, "HSE06": 2.75}], "agreement": {"margin": 0.03, "all methods": {"on_each_member's_sign": {"agree": 2, "disagree": 0}, "on_each_pair's_order": {"agree": 0, "disagree": 0, "too_close_to_tell": 1}}, "RPBE against r²SCAN+rVV10": {"on_each_member's_sign": {"agree": 2, "disagree": 0}, "on_each_pair's_order": {"agree": 0, "disagree": 0, "too_close_to_tell": 1}, "mean_difference": -1.72, "mean_absolute_difference_as_percent_of_the_mean_size": 49.0, "mean_absolute_difference_in_changes_between_members_as_percent_of_their_mean_size": null}, "rev-vdW-DF2 against r²SCAN+rVV10": {"on_each_member's_sign": {"agree": 2, "disagree": 0}, "on_each_pair's_order": {"agree": 0, "disagree": 0, "too_close_to_tell": 1}, "mean_difference": -0.38, "mean_absolute_difference_as_percent_of_the_mean_size": 10.8, "mean_absolute_difference_in_changes_between_members_as_percent_of_their_mean_size": null}, "HSE06 against r²SCAN+rVV10": {"on_each_member's_sign": {"agree": 2, "disagree": 0}, "on_each_pair's_order": {"agree": 0, "disagree": 0, "too_close_to_tell": 1}, "mean_difference": -0.78, "mean_absolute_difference_as_percent_of_the_mean_size": 22.2, "mean_absolute_difference_in_changes_between_members_as_percent_of_their_mean_size": null}}}, {"quantity": "the energy to take off H₂O(g), in eV", "methods_and_checks": ["r²SCAN+rVV10. Each value is one local removal from the lowest structure that a search found, with ligands from within 5 Å. What stays behind was only relaxed, so a value is an upper bound, and can jump by several eV between members with the atom that was within reach and how well its hole heals. All the methods share those structures, so their agreement doesn't make such a jump a trend in etching. None has been checked against a measurement. RPBE, rev-vdW-DF2 and HSE06 are single points on the r²SCAN+rVV10 structures and lattice, and of those only rev-vdW-DF2 has dispersion. The cell keeps the untreated lattice, so a modified layer can be strained. Energies have no zero-point, thermal or spin–orbit terms, and none is a barrier."], "members": [{"member": "F", "note": "Bonds cut: none. It had 2 of its 2 ligands already.", "r²SCAN+rVV10": 0.7, "RPBE": 0.31, "rev-vdW-DF2": 0.63, "HSE06": 0.49}, {"member": "Cl", "note": "Bonds cut: 1 Si–O and 1 Cl–H. It had 1 of its 2 ligands, and took 1 from other atoms.", "r²SCAN+rVV10": 0.86, "RPBE": 0.58, "rev-vdW-DF2": 0.83, "HSE06": 0.76}], "agreement": {"margin": 0.03, "all methods": {"on_each_member's_sign": {"agree": 2, "disagree": 0}, "on_each_pair's_order": {"agree": 1, "disagree": 0}}, "RPBE against r²SCAN+rVV10": {"on_each_member's_sign": {"agree": 2, "disagree": 0}, "on_each_pair's_order": {"agree": 1, "disagree": 0}, "mean_difference": -0.335, "mean_absolute_difference_as_percent_of_the_mean_size": 42.9, "mean_absolute_difference_in_changes_between_members_as_percent_of_their_mean_size": 68.7}, "rev-vdW-DF2 against r²SCAN+rVV10": {"on_each_member's_sign": {"agree": 2, "disagree": 0}, "on_each_pair's_order": {"agree": 1, "disagree": 0}, "mean_difference": -0.05, "mean_absolute_difference_as_percent_of_the_mean_size": 6.4, "mean_absolute_difference_in_changes_between_members_as_percent_of_their_mean_size": 25.0}, "HSE06 against r²SCAN+rVV10": {"on_each_member's_sign": {"agree": 2, "disagree": 0}, "on_each_pair's_order": {"agree": 1, "disagree": 0}, "mean_difference": -0.155, "mean_absolute_difference_as_percent_of_the_mean_size": 19.9, "mean_absolute_difference_in_changes_between_members_as_percent_of_their_mean_size": 68.7}}}]}